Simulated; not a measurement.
{"material": "I4/mcm CuAl₂(110) on Pa-3 PtP₂(100)", "family": "metals on semiconductors and insulators", "design": {"substrate": "PtP2", "film": "CuAl2", "fit": 1}, "method": "One abrupt interface between two stoichiometric slabs in vacuum, at 0 K, with the film strained to the substrate. Indices are on the axes of each space group's standard setting. Each crystal was relaxed beforehand in r²SCAN+rVV10 in VASP. The learned potential PET-MAD ranked its faces and endings, and with D3 chose the arrangement, and but for magnetic metals and some other magnets set the film's thinning and inner displacements and each slab's far face, which DFT holds as they are. r²SCAN+rVV10 in our DFT code (PAW, 480 eV, dipole correction) relaxed up to 6 Å on each side of the interface, and the same atoms of each slab alone, for up to three pairs of endings. The values are those of the pair with the highest work of separation less the cost of its two cuts, which is the potential's less what the bare slabs gain in DFT. Band edges are those of the unstrained bulk crystals in HSE06, plus any spin–orbit shift from r²SCAN in VASP, lined up by the atoms' potentials in each slab's middle, and followed to the interface along any field there.", "check_against_measurements": {"summary": "The barriers were compared with published measurements on 249 pairs, whatever face was measured and with a pair's two barriers related by its measured gap, and were 0.45 eV off for electrons and 0.53 for holes (root mean square), with the largest misses on wide gaps. Their differences between two substrates under one metal beat predicting none, though for electrons only narrowly without the gaps of over 5 eV, but those between two metals on one substrate didn't: they were 0.44 eV off against 0.38, though 70% of those measured at 0.2 eV or more had the right sign. The works were compared with those of 62 pairs, mostly from liquid drops on ceramics or glass and then raised by 28% (the median by which the solid metals' calculated surface energies exceed their liquids' measured surface tensions), and were 0.76 J/m² too high on average, most of all on nitrides, SiC and diamond, and their differences were worse than predicting none (1.04 against 0.54 J/m²). The dipole is unchecked. Where two metals' barriers were calculated to differ by 0.65 eV or more, the measured difference was typically a third of that, so a ranking of metals is the calculation's, and may not hold in real contacts. The 25 electron barriers that were calculated at 0.6 eV or less, with 1.5 eV or more for holes, were 0.5 eV too low on average. About a fifth of the library was added after this comparison: most of its magnets, ordered alloys and semimetals, every crystal of over 24 atoms, and those with Pr, Nd or a noble gas. Eleven electron barriers with those metals, seven of them Cr's, were then 0.77 eV off, or 0.43 without Cr on BN, which was 2.2 eV too low. Three more were stopped unfinished.", "properties": {"electron barrier": {"bar": "missed, with an error in a change of substrate of 0.63 eV, against a bar of 0.40 and 1.31 for predicting no change", "least_change_taken_as_resolved": "0.65 eV"}, "hole barrier": {"bar": "missed, with an error in a change of substrate of 0.80 eV, against a bar of 0.40 and 1.71 for predicting no change", "least_change_taken_as_resolved": "0.8 eV"}}, "failed": {"a barrier's change between two metals on one substrate": "an error of 0.44 eV, against a bar of 0.40 and 0.38 for predicting no change", "work of separation": "an error in a change of 1.04 J/m², against a bar of 0.45 and 0.54 for predicting no change"}}, "known_limit": "Against measurements of liquid metals on crystals with a gap, this method's works of separation did worse than predicting no change. They are those of ideal, clean faces, and can be many times the measured ones, above all on diamond, SiC and nitrides.", "warnings": ["Nothing tests how far the two crystals would react in time, or whether this interface could be grown. Other faces, endings or oxygen contents can give very different values."], "caution": "Some of these results are doubtful; see the notes after them.", "substrate": {"formula": "PtP2", "space_group": "Pa-3", "lattice_lengths_A": [5.713, 5.713, 5.713], "face": "(100)", "cells_in_the_ending": 1, "outer_planes_before_relaxing": "P₂, Pt₂ at 0.6 Å, P₂ at 1.3 Å, P₂ at 2.9 Å", "on_the_relaxed_bare_face": "each element's outermost atom lies at a depth of 0.0 Å for P and 0.7 Å for Pt", "hse06_gap_eV": 1.76, "r2scan_rvv10_gap_without_spin_orbit_coupling_eV": 1.41, "spin_orbit_coupling_included": true, "bare_ionisation_energy_eV": 6.13, "bare_electron_affinity_eV": 4.37}, "film": {"formula": "CuAl2", "space_group": "I4/mcm", "lattice_lengths_A": [5.99, 5.99, 4.791], "face": "(110)", "cells_in_the_ending": 1, "outer_planes_before_relaxing": "Al₂, Al at 1.3 Å, Cu₂ at 2.1 Å, Al at 2.9 Å", "on_the_relaxed_bare_face": "each element's outermost atom lies at a depth of 0.0 Å for Al and 2.2 Å for Cu", "note": "The lattice lengths are the unstrained crystal's, and the bare levels the strained film's.", "bare_work_function_eV": 4.5}, "fit": "5 cells of CuAl₂(110) on 3 of PtP₂(100), with [1-13] along [011], in 97.9 Å² and 234 atoms; the film is strained by −0.1% and −3.4% in the plane and +1.4% along its normal", "values": {"electron_barrier_eV": 0.87, "hole_barrier_eV": 0.89, "work_of_separation_J_per_m2": 2.23, "shortest_distance_across_A": 2.36, "interface_dipole_eV": -0.74}, "standard_errors": {}, "definitions": {"electron_barrier_eV": "The substrate's conduction edge less the Fermi level.", "hole_barrier_eV": "The Fermi level less the substrate's valence edge.", "work_of_separation_J_per_m2": "The energy to part the interface into two relaxed slabs, with the film still strained.", "shortest_distance_across_A": "The shortest distance between an atom of the substrate and one of the film.", "interface_dipole_eV": "How far joining raises the film's levels against the substrate's, from where a common vacuum level puts them."}, "search": ["the learned potential PET-MAD, with D3's dispersion, relaxed 32 placings of 2 pairs of endings, and has a work of separation of 2.42 J/m² for this one", "PtP₂ ends, before relaxing and in one cell of its face, in P₂, Pt₂ at 0.6 Å, P₂ at 1.3 Å, P₂ at 2.9 Å", "CuAl₂ ends, before relaxing and in one cell of its face, in Al₂, Al at 1.3 Å, Cu₂ at 2.1 Å, Al at 2.9 Å"], "other_endings": ["in the same DFT with CuAl₂ ending in Al, Cu₂ at 0.8 Å, Al at 1.5 Å, Al₂ at 2.9 Å, which ranks 0.16 J/m² behind: electron barrier 0.97 eV, hole barrier 0.78 eV, dipole −0.94 eV and work of separation 2.07 J/m², with a bare work function of 4.41 eV for CuAl₂ and Cu–P nearest across (its joined cell's furthest atom, of Al, moved 0.45 Å; less sure, for states deep in a bare slab's gap)"], "bonding": "shortest distance across 2.36 Å (Al–P, the film's atom first); contacts within 1.17 times their covalent radii and 0.7 Å of both atoms' shortest: Al–P 9.2 per nm² at 2.36–2.63 Å, Al–Pt 9.2 per nm² at 2.49–2.82 Å", "structure": {"cell_A": [[5.713, 5.713, 0.0], [-11.426, 5.713, 0.0], [0.0, 0.0, 48.0]], "symbols": "P P Pt Pt P P P P Pt Pt P P P P Pt Pt P P P P Pt Pt P P P P Pt Pt P P P P Pt Pt P P P P Pt Pt P P P P Pt Pt P P P P Pt Pt P P P P Pt Pt P P P P Pt Pt P P P P Pt Pt P P P P Pt Pt P P P P Pt Pt P P P P Pt Pt P P P P Pt Pt P P P P Pt Pt P P P P Pt Pt P P P P Pt Pt P P P P Pt Pt P P P P Pt Pt P P P P Pt Pt P P P P Pt Pt P P P P Pt Pt P P Al Cu Cu Al Al Al Al Cu Cu Al Al Al Al Cu Cu Al Al Al Al Cu Cu Al Al Al Al Cu Cu Al Al Al Al Cu Cu Al Al Al Al Cu Cu Al Al Al Al Cu Cu Al Al Al Al Cu Cu Al Al Al Al Cu Cu Al Al Al Al Cu Cu Al Al Al Al Cu Cu Al Al Al Al Cu Cu Al Al Al Al Cu Cu Al Al Al Al Cu Cu Al Al Al", "substrate_atoms": 144, "positions_from_the_learned_potential_A": [[-2.16, 9.3, 7.0], [-0.69, 6.44, 6.99], [-5.76, 8.57, 7.67], [-2.81, 5.72, 7.67], [-3.49, 7.95, 8.09], [-5.08, 10.81, 8.1], [-7.93, 5.07, 9.82], [-0.63, 7.93, 9.82], [-5.71, 5.71, 10.43], [-2.86, 8.56, 10.43], [-3.49, 6.35, 11.04], [-5.07, 9.2, 11.04], [-2.23, 9.2, 12.64], [-0.63, 6.34, 12.64], [-5.71, 8.57, 13.27], [-2.86, 5.71, 13.27], [-3.48, 7.94, 13.9], [-5.08, 10.8, 13.9], [-7.94, 5.08, 15.5], [-0.63, 7.94, 15.5], [-5.71, 5.71, 16.13], [-2.86, 8.57, 16.13], [-3.48, 6.34, 16.75], [-5.08, 9.2, 16.75], [-2.23, 9.2, 18.35], [-0.63, 6.34, 18.35], [-5.71, 8.57, 18.98], [-2.86, 5.71, 18.98], [-3.48, 7.94, 19.61], [-5.08, 10.8, 19.61], [-7.94, 5.08, 21.21], [-0.63, 7.94, 21.21], [-5.71, 5.71, 21.84], [-2.86, 8.57, 21.84], [-3.48, 6.34, 22.47], [-5.08, 9.2, 22.47], [-2.22, 9.21, 24.04], [-0.63, 6.34, 24.07], [-5.72, 8.57, 24.68], [-2.85, 5.71, 24.7], [-3.49, 7.94, 25.25], [-5.08, 10.79, 25.27], [-7.95, 5.09, 26.89], [-0.65, 7.94, 26.9], [-5.76, 5.75, 27.56], [-2.89, 8.59, 27.47], [-3.52, 6.43, 28.07], [-5.09, 9.21, 28.23], [3.55, 3.59, 7.0], [-6.41, 6.44, 6.99], [-0.04, 2.86, 7.67], [-8.53, 5.72, 7.67], [2.22, 2.24, 8.09], [0.63, 5.1, 8.1], [3.49, 5.07, 9.82], [-6.35, 7.93, 9.82], [-5.71, 11.42, 10.43], [-8.57, 8.56, 10.43], [-9.21, 6.35, 11.04], [0.64, 3.49, 11.04], [3.48, 3.48, 12.64], [-6.34, 6.34, 12.64], [-0.0, 2.86, 13.27], [-8.57, 5.71, 13.27], [2.23, 2.23, 13.9], [0.63, 5.08, 13.9], [3.48, 5.08, 15.5], [-6.34, 7.94, 15.5], [0.0, 0.0, 16.13], [2.86, 2.86, 16.13], [-9.2, 6.34, 16.75], [0.63, 3.48, 16.75], [3.48, 3.48, 18.35], [-6.34, 6.34, 18.35], [-0.0, 2.86, 18.98], [-8.57, 5.71, 18.98], [2.23, 2.23, 19.61], [0.63, 5.08, 19.61], [3.48, 5.08, 21.21], [-6.34, 7.94, 21.21], [0.0, 0.0, 21.84], [2.86, 2.86, 21.84], [-9.2, 6.34, 22.47], [0.63, 3.48, 22.47], [3.48, 3.49, 24.07], [-6.34, 6.35, 24.06], [-0.01, 2.85, 24.69], [-8.56, 5.71, 24.67], [-9.21, 7.93, 25.29], [0.63, 5.08, 25.31], [3.48, 5.08, 27.01], [-6.36, 7.96, 26.96], [-5.72, 11.39, 27.52], [2.84, 2.85, 27.56], [-9.22, 6.32, 28.14], [0.65, 3.51, 28.13], [-2.16, 3.59, 7.0], [-0.69, 0.73, 6.99], [-0.04, 8.57, 7.67], [2.9, 5.72, 7.67], [-3.49, 2.24, 8.09], [-5.08, 5.1, 8.1], [-2.22, 5.07, 9.82], [-0.63, 2.22, 9.82], [0.0, 5.71, 10.43], [-2.86, 2.85, 10.43], [2.22, 6.35, 11.04], [-5.07, 3.49, 11.04], [-2.23, 3.48, 12.64], [-0.63, 0.63, 12.64], [-5.71, 2.86, 13.27], [2.86, 5.71, 13.27], [-3.48, 2.23, 13.9], [-5.08, 5.08, 13.9], [-2.23, 5.08, 15.5], [-0.63, 2.23, 15.5], [-0.0, 5.71, 16.13], [-2.86, 2.86, 16.13], [2.23, 6.34, 16.75], [-5.08, 3.48, 16.75], [-2.23, 3.48, 18.35], [-0.63, 0.63, 18.35], [-5.71, 2.86, 18.98], [2.86, 5.71, 18.98], [-3.48, 2.23, 19.61], [-5.08, 5.08, 19.61], [-2.23, 5.08, 21.21], [-0.63, 2.23, 21.21], [-0.0, 5.71, 21.84], [-2.86, 2.86, 21.84], [2.23, 6.34, 22.47], [-5.08, 3.48, 22.47], [-2.23, 3.49, 24.07], [-0.64, 0.63, 24.06], [-0.0, 8.57, 24.68], [2.85, 5.71, 24.72], [-3.49, 2.23, 25.31], [-5.08, 5.09, 25.3], [-2.2, 5.08, 26.99], [-0.64, 2.21, 26.94], [0.02, 5.76, 27.58], [-2.84, 2.85, 27.58], [2.24, 6.38, 28.29], [-5.12, 3.53, 28.13], [-0.84, 1.23, 41.01], [-2.55, 2.94, 40.54], [-0.27, 3.51, 40.49], [2.59, 6.37, 39.76], [-1.24, 2.51, 38.39], [5.28, 5.65, 38.39], [2.59, 6.37, 37.05], [-0.26, 3.51, 36.28], [-2.55, 2.94, 36.26], [-0.83, 1.23, 35.47], [-3.52, 1.88, 34.16], [2.99, 5.05, 34.1], [-0.85, 1.16, 32.81], [-2.54, 2.83, 32.07], [-0.3, 3.5, 32.06], [2.65, 6.34, 30.83], [-1.11, 2.62, 29.78], [5.3, 5.85, 29.97], [-3.12, 9.22, 41.01], [-4.84, 10.94, 40.54], [-8.27, 5.8, 40.49], [-5.41, 8.65, 39.76], [-9.24, 4.8, 38.39], [-2.72, 7.94, 38.39], [-5.4, 8.65, 37.05], [-8.26, 5.8, 36.28], [-4.83, 10.94, 36.26], [-3.12, 9.23, 35.47], [-5.8, 9.96, 34.11], [-5.0, 7.41, 34.15], [-3.13, 9.24, 32.82], [-4.82, 10.91, 31.97], [-8.22, 5.86, 32.06], [-5.42, 8.68, 30.78], [-9.07, 4.83, 30.04], [-2.76, 7.97, 29.96], [-7.69, 8.08, 41.01], [2.02, 4.08, 40.54], [4.3, 4.65, 40.49], [1.45, 1.8, 39.76], [3.33, 3.66, 38.39], [-7.29, 6.79, 38.39], [1.45, 1.8, 37.05], [4.31, 4.65, 36.28], [2.02, 4.08, 36.26], [-7.69, 8.08, 35.47], [1.05, 3.09, 34.13], [-9.58, 6.25, 34.13], [-7.64, 8.14, 32.8], [1.99, 4.14, 31.91], [4.31, 4.64, 31.84], [1.43, 1.8, 31.36], [3.3, 3.38, 29.98], [-7.12, 6.63, 29.73], [0.3, 5.8, 41.01], [-1.41, 7.51, 40.54], [0.88, 8.08, 40.49], [-1.98, 5.23, 39.76], [-0.09, 7.08, 38.39], [0.71, 4.51, 38.39], [-1.98, 5.23, 37.05], [0.88, 8.08, 36.28], [-1.4, 7.51, 36.26], [0.31, 5.8, 35.47], [-2.37, 6.52, 34.14], [-1.61, 3.97, 34.15], [0.33, 5.81, 32.82], [-1.39, 7.51, 31.96], [0.9, 8.03, 31.92], [-2.01, 5.19, 31.32], [-0.2, 7.43, 29.71], [0.42, 4.84, 30.1], [-4.27, 4.65, 41.01], [-5.98, 6.37, 40.54], [-3.7, 6.94, 40.49], [-6.55, 4.08, 39.76], [-4.67, 5.94, 38.39], [-3.86, 3.37, 38.39], [-6.55, 4.08, 37.05], [-3.69, 6.94, 36.28], [-5.97, 6.37, 36.26], [-4.26, 4.66, 35.47], [-6.91, 5.35, 34.14], [-0.42, 8.51, 34.12], [-4.26, 4.63, 32.82], [-5.94, 6.43, 32.01], [-3.69, 6.98, 32.01], [-6.57, 4.12, 31.33], [-4.59, 5.75, 30.07], [-3.67, 3.38, 30.02]], "relaxed_positions_A": [[-2.16, 9.3, 7.0], [-0.69, 6.44, 6.99], [-5.76, 8.57, 7.67], [-2.81, 5.72, 7.67], [-3.49, 7.95, 8.09], [-5.08, 10.81, 8.1], [-7.93, 5.07, 9.82], [-0.63, 7.93, 9.82], [-5.71, 5.71, 10.43], [-2.86, 8.56, 10.43], [-3.49, 6.35, 11.04], [-5.07, 9.2, 11.04], [-2.23, 9.2, 12.64], [-0.63, 6.34, 12.64], [-5.71, 8.57, 13.27], [-2.86, 5.71, 13.27], [-3.48, 7.94, 13.9], [-5.08, 10.8, 13.9], [-7.94, 5.08, 15.5], [-0.63, 7.94, 15.5], [-5.71, 5.71, 16.13], [-2.86, 8.57, 16.13], [-3.48, 6.34, 16.75], [-5.08, 9.2, 16.75], [-2.23, 9.2, 18.35], [-0.63, 6.34, 18.35], [-5.71, 8.57, 18.98], [-2.86, 5.71, 18.98], [-3.48, 7.94, 19.61], [-5.08, 10.8, 19.61], [-7.94, 5.08, 21.21], [-0.63, 7.94, 21.21], [-5.71, 5.71, 21.84], [-2.86, 8.57, 21.84], [-3.48, 6.34, 22.47], [-5.08, 9.2, 22.47], [-2.22, 9.2, 24.05], [-0.63, 6.34, 24.07], [-5.72, 8.57, 24.69], [-2.86, 5.71, 24.71], [-3.5, 7.95, 25.27], [-5.08, 10.79, 25.28], [-7.96, 5.09, 26.91], [-0.66, 7.95, 26.91], [-5.77, 5.75, 27.57], [-2.9, 8.61, 27.49], [-3.54, 6.45, 28.09], [-5.12, 9.22, 28.24], [3.55, 3.59, 7.0], [-6.41, 6.44, 6.99], [-0.04, 2.86, 7.67], [-8.53, 5.72, 7.67], [2.22, 2.24, 8.09], [0.63, 5.1, 8.1], [3.49, 5.07, 9.82], [-6.35, 7.93, 9.82], [-5.71, 11.42, 10.43], [-8.57, 8.56, 10.43], [-9.21, 6.35, 11.04], [0.64, 3.49, 11.04], [3.48, 3.48, 12.64], [-6.34, 6.34, 12.64], [0.0, 2.86, 13.27], [-8.57, 5.71, 13.27], [2.23, 2.23, 13.9], [0.63, 5.08, 13.9], [3.48, 5.08, 15.5], [-6.34, 7.94, 15.5], [0.0, 0.0, 16.13], [2.86, 2.86, 16.13], [-9.2, 6.34, 16.75], [0.63, 3.48, 16.75], [3.48, 3.48, 18.35], [-6.34, 6.34, 18.35], [0.0, 2.86, 18.98], [-8.57, 5.71, 18.98], [2.23, 2.23, 19.61], [0.63, 5.08, 19.61], [3.48, 5.08, 21.21], [-6.34, 7.94, 21.21], [0.0, 0.0, 21.84], [2.86, 2.86, 21.84], [-9.2, 6.34, 22.47], [0.63, 3.48, 22.47], [3.47, 3.49, 24.08], [-6.34, 6.34, 24.07], [-0.02, 2.86, 24.69], [-8.56, 5.71, 24.67], [-9.22, 7.92, 25.3], [0.63, 5.08, 25.33], [3.47, 5.09, 27.01], [-6.37, 7.96, 26.96], [-5.72, 11.39, 27.51], [2.83, 2.86, 27.56], [-9.24, 6.33, 28.13], [0.65, 3.51, 28.13], [-2.16, 3.59, 7.0], [-0.69, 0.73, 6.99], [-0.04, 8.57, 7.67], [2.9, 5.72, 7.67], [-3.49, 2.24, 8.09], [-5.08, 5.1, 8.1], [-2.22, 5.07, 9.82], [-0.63, 2.22, 9.82], [0.0, 5.71, 10.43], [-2.86, 2.85, 10.43], [2.22, 6.35, 11.04], [-5.07, 3.49, 11.04], [-2.23, 3.48, 12.64], [-0.63, 0.63, 12.64], [-5.71, 2.86, 13.27], [2.86, 5.71, 13.27], [-3.48, 2.23, 13.9], [-5.08, 5.08, 13.9], [-2.23, 5.08, 15.5], [-0.63, 2.23, 15.5], [0.0, 5.71, 16.13], [-2.86, 2.86, 16.13], [2.23, 6.34, 16.75], [-5.08, 3.48, 16.75], [-2.23, 3.48, 18.35], [-0.63, 0.63, 18.35], [-5.71, 2.86, 18.98], [2.86, 5.71, 18.98], [-3.48, 2.23, 19.61], [-5.08, 5.08, 19.61], [-2.23, 5.08, 21.21], [-0.63, 2.23, 21.21], [0.0, 5.71, 21.84], [-2.86, 2.86, 21.84], [2.23, 6.34, 22.47], [-5.08, 3.48, 22.47], [-2.24, 3.49, 24.08], [-0.64, 0.63, 24.06], [-0.0, 8.56, 24.68], [2.84, 5.72, 24.72], [-3.49, 2.23, 25.34], [-5.09, 5.08, 25.32], [-2.21, 5.1, 27.02], [-0.65, 2.21, 26.94], [0.04, 5.75, 27.61], [-2.85, 2.87, 27.61], [2.26, 6.39, 28.3], [-5.14, 3.53, 28.16], [-0.82, 1.23, 41.06], [-2.54, 2.95, 40.59], [-0.25, 3.52, 40.55], [2.6, 6.38, 39.82], [-1.22, 2.52, 38.44], [5.3, 5.66, 38.45], [2.61, 6.38, 37.11], [-0.25, 3.52, 36.33], [-2.53, 2.95, 36.31], [-0.82, 1.24, 35.52], [-3.5, 1.89, 34.19], [3.02, 5.07, 34.14], [-0.83, 1.17, 32.83], [-2.52, 2.83, 32.12], [-0.28, 3.5, 32.1], [2.69, 6.34, 30.83], [-1.13, 2.61, 29.84], [5.32, 5.84, 29.97], [-3.11, 9.23, 41.06], [-4.82, 10.94, 40.59], [-8.25, 5.8, 40.55], [-5.39, 8.66, 39.82], [-9.22, 4.81, 38.44], [-2.7, 7.94, 38.45], [-5.39, 8.66, 37.11], [-8.24, 5.8, 36.33], [-4.82, 10.95, 36.31], [-3.1, 9.23, 35.52], [-5.79, 9.95, 34.15], [-4.99, 7.43, 34.19], [-3.08, 9.26, 32.85], [-4.79, 10.9, 31.99], [-8.21, 5.87, 32.09], [-5.43, 8.69, 30.79], [-9.05, 4.79, 30.04], [-2.68, 7.97, 29.97], [-7.68, 8.09, 41.06], [2.03, 4.09, 40.59], [4.32, 4.66, 40.55], [1.46, 1.81, 39.82], [3.35, 3.66, 38.44], [-7.27, 6.8, 38.45], [1.47, 1.81, 37.11], [4.32, 4.66, 36.33], [2.04, 4.09, 36.31], [-7.67, 8.09, 35.52], [1.09, 3.1, 34.16], [-9.58, 6.25, 34.16], [-7.65, 8.15, 32.81], [2.01, 4.14, 31.95], [4.33, 4.64, 31.89], [1.44, 1.8, 31.33], [3.31, 3.44, 29.98], [-7.13, 6.63, 29.76], [0.32, 5.8, 41.06], [-1.39, 7.52, 40.59], [0.89, 8.09, 40.55], [-1.97, 5.23, 39.82], [-0.08, 7.09, 38.44], [0.72, 4.52, 38.45], [-1.96, 5.23, 37.11], [0.9, 8.09, 36.33], [-1.39, 7.52, 36.31], [0.32, 5.81, 35.52], [-2.36, 6.54, 34.17], [-1.6, 3.98, 34.18], [0.32, 5.81, 32.86], [-1.37, 7.51, 32.0], [0.93, 8.01, 31.95], [-2.01, 5.2, 31.33], [-0.17, 7.37, 29.75], [0.47, 4.8, 30.13], [-4.25, 4.66, 41.06], [-5.96, 6.37, 40.59], [-3.68, 6.95, 40.55], [-6.54, 4.09, 39.82], [-4.65, 5.95, 38.44], [-3.85, 3.37, 38.45], [-6.53, 4.09, 37.11], [-3.67, 6.95, 36.33], [-5.96, 6.38, 36.31], [-4.25, 4.66, 35.52], [-6.9, 5.35, 34.17], [-0.41, 8.5, 34.15], [-4.23, 4.63, 32.83], [-5.93, 6.45, 32.07], [-3.68, 7.02, 32.04], [-6.54, 4.13, 31.31], [-4.58, 5.78, 30.1], [-3.67, 3.4, 30.05]], "largest_force_eV_per_A": 0.015}, "notes_on_the_results": {"warnings": ["Alone, the slab of PtP₂ has states deep in its gap, as a face that isn't fully reconstructed does. Its bare levels, the dipole and the work may therefore be far from a real surface's, and so may the line-up where the crystals hardly bond."]}, "run_times": ["structure search with the learned potential PET-MAD and D3 (234 atoms): 578 s on 16 vCPUs (AMD EPYC).", "r²SCAN+rVV10 potentials and edges of a bulk crystal in our DFT code (12 atoms): 4 s on 16 vCPUs (AMD EPYC).", "HSE06 band edges of a bulk crystal in our DFT code (12 atoms): 7 s on 16 vCPUs (AMD EPYC).", "r²SCAN+rVV10 relaxation of a slab in our DFT code, 5 runs (90 to 234 atoms): 76 to 635 s each on 16 vCPUs (AMD EPYC, Intel Xeon).", "r²SCAN+rVV10 single point of a slab in our DFT code, 2 runs (234 atoms): 482 to 633 s each on 60 vCPUs (Intel Xeon).", "r²SCAN+rVV10 single point of a slab in our DFT code, 3 runs (90 to 144 atoms): 53 to 248 s each on 16 vCPUs (AMD EPYC)."]}